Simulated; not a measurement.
{"title": "Ordered monolayers of R–COOH (R = 1H,1H,2H,2H-perfluorodecyl) on bare anatase TiO₂(101)", "method": "Plane-wave PAW DFT in VASP 6.6.1, at 0 K with no vibrations. rev-vdW-DF2 relaxed the structures, and r²SCAN+rVV10, optB88-vdW and BEEF-vdW are single points on those. The three vdW-DFs use VASP's recommended PAW datasets at 500 eV, and r²SCAN+rVV10 harder ones at 600 eV. The single points have real-space projectors, a dipole correction and on a metal a finer mesh of k-points than the relaxations. Smearing is Gaussian, of 0.15 eV on a metal and otherwise 0.03, and energies are extrapolated to none. At each density, rigid molecules with extended chains were packed from random starts, the learned potential PET-MAD-S with D3 relaxed and varied the best of those, and DFT relaxed the lowest few. The free molecule is the lowest of up to four conformers, with its chain extended. A second search on the potential began from the lowest arrangements of the heads and their protons that it had found with ethyl tails.", "known_errors": "This kind of calculation missed our marks against measured monolayers, each of which was compared at its measured density, or else at the one with the lowest energy per molecule. For 33 layers the change of work function was off by 0.5 to 0.6 eV (69 to 87%, by the functional), mostly too negative, which is about as poor as guessing one value. Only 8 of those were measured from a clean face, and there rev-vdW-DF2 was off by 0.4 eV (56%). The tilts of 22 were off by 23° (109%), mostly too large. The thicknesses of 13 were off by 18%, and the densities of 18 by 19%, both mostly too small. The energies are unchecked. A second, harder search of 55 random layers found a packing over 0.1 eV lower for 3 of them, by up to 0.3 eV (16%). It moved their changes of work function, which depend strongly on the packing, by about 0.14 eV (12%) on average, and by up to 1.6 eV. Finer k-points moved 16 layers' energies by at most 0.02 eV (0.3% on average). The layer is a perfect crystal with at most three molecules in its cell, on a flat face. So small a cell can space the heads unevenly, which overstates a layer's crowding. A real layer has disordered chains, domains and pinholes, and may rebuild the face, as thiolates do on Cu, Ag and Au by binding adatoms. The search started from the stated form of the head, with acidic protons free to move, so another form may be lower. No barrier to forming the layer, or to its falling apart, was calculated. The energies leave out the entropy that a gas loses on binding, and any solvent, so they don't by themselves say which density forms. ", "face": {"name": "bare anatase TiO₂(101)", "made": "The slab was cut from the bulk crystal, with 4 corrugated layers, of which the lowest is held. Its back is bare and relaxed. It keeps the lattice constants of r²SCAN+rVV10, and was relaxed again in each layer's own cell."}, "molecule": {"formula": "C₁₁H₅F₁₇O₂", "smiles": "OC(=O)CCC(F)(F)C(F)(F)C(F)(F)C(F)(F)C(F)(F)C(F)(F)C(F)(F)C(F)(F)F", "R": "1H,1H,2H,2H-perfluorodecyl"}, "equation": "R–COOH → RCOO* + H*", "notation": "* marks what is on the face, and a negative energy is downhill from the clean face and the gas. The H* is on one of the face's anions. A tilt is from the face's normal, and the thickness runs from the clean face's highest atom to each molecule's highest, both other than H, and is averaged over the cell's molecules. The change of work function is that of the vacuum level over the face, against that under the slab. It leaves out band bending.", "layers": [{"molecules_per_nm²": 3.45, "area_per_molecule_Å²": 29.0, "molecules_in_the_cell": 2, "k_points": "2×3", "energy_of_the_equation_per_molecule_eV": {"rev-vdW-DF2": -1.91, "r²SCAN+rVV10": -2.22, "optB88-vdW": -2.49, "BEEF-vdW": -1.78}, "energy_per_area_in_rev-vdW-DF2_eV_per_nm²": -6.6, "change_of_work_function_eV": {"rev-vdW-DF2": 0.53, "r²SCAN+rVV10": 0.57, "optB88-vdW": 0.55, "BEEF-vdW": 0.65}, "tilt_of_each_tail_degrees": [29, 28], "thickness_Å": 14.2, "gauche_bonds_within_the_cell's_tails": 0, "each_molecule's_bonds_to_the_face_Å": ["O–Ti 2.03", "O–Ti 2.05, O–Ti 2.06"], "packings_relaxed_with_the_potential": 471, "DFT's_other_packings_above_it_eV_per_molecule": [0.03, 0.05]}, {"molecules_per_nm²": 2.58, "area_per_molecule_Å²": 38.7, "molecules_in_the_cell": 1, "k_points": "3×3", "energy_of_the_equation_per_molecule_eV": {"rev-vdW-DF2": -1.99, "r²SCAN+rVV10": -2.33, "optB88-vdW": -2.61, "BEEF-vdW": -1.75}, "energy_per_area_in_rev-vdW-DF2_eV_per_nm²": -5.1, "change_of_work_function_eV": {"rev-vdW-DF2": -0.58, "r²SCAN+rVV10": -0.55, "optB88-vdW": -0.57, "BEEF-vdW": -0.51}, "tilt_of_each_tail_degrees": [50], "thickness_Å": 10.9, "gauche_bonds_within_the_cell's_tails": 0, "each_molecule's_bonds_to_the_face_Å": ["O–Ti 2.06, O–Ti 2.09"], "packings_relaxed_with_the_potential": 230, "DFT's_other_packings_above_it_eV_per_molecule": [0.03, 0.08, 0.12]}, {"molecules_per_nm²": 2.07, "area_per_molecule_Å²": 48.4, "molecules_in_the_cell": 2, "k_points": "2×2", "energy_of_the_equation_per_molecule_eV": {"rev-vdW-DF2": -1.96, "r²SCAN+rVV10": -2.33, "optB88-vdW": -2.57, "BEEF-vdW": -1.71}, "energy_per_area_in_rev-vdW-DF2_eV_per_nm²": -4.1, "change_of_work_function_eV": {"rev-vdW-DF2": -0.46, "r²SCAN+rVV10": -0.45, "optB88-vdW": -0.46, "BEEF-vdW": -0.41}, "tilt_of_each_tail_degrees": [59, 63], "thickness_Å": 9.1, "gauche_bonds_within_the_cell's_tails": 1, "each_molecule's_bonds_to_the_face_Å": ["O–Ti 2.06, O–Ti 2.08", "O–Ti 2.03, O–Ti 2.11"], "packings_relaxed_with_the_potential": 476, "DFT's_other_packings_above_it_eV_per_molecule": [0.1, 0.14, 0.15]}], "between_the_densities": {"molecules_per_nm²_with_the_lowest_energy_per_molecule": {"rev-vdW-DF2": 2.58, "r²SCAN+rVV10": 2.07, "optB88-vdW": 2.58, "BEEF-vdW": 3.45}, "one_density_is_within_0.05_eV_of_the_lowest_in_every_method": true, "energy_of_each_added_molecule_eV": {"from 2.07 to 2.58 per nm²": {"rev-vdW-DF2": -2.1, "r²SCAN+rVV10": -2.3, "optB88-vdW": -2.8, "BEEF-vdW": -1.9}, "from 2.58 to 3.45 per nm²": {"rev-vdW-DF2": -1.7, "r²SCAN+rVV10": -1.9, "optB88-vdW": -2.1, "BEEF-vdW": -1.9}}, "note": "An added molecule's energy is a small difference between two layers, which magnifies their errors several times."}, "structure_of_one_layer": {"molecules_per_nm²": 3.45, "cell_Å": [[-9.438, 5.124, 0.0], [-1.888, -5.124, 0.0], [0.0, 0.0, 48.0]], "atoms_Å": ["O -1.89 -3.60 1.00 held", "Ti -1.89 -2.00 1.88 held", "O -9.44 3.63 1.66 held", "O -1.89 -0.04 2.40 held", "Ti -1.89 -4.78 2.41 held", "O -1.89 -2.95 3.38 held", "O -9.44 5.04 4.47", "Ti -1.89 -3.47 5.32", "O -9.44 2.07 5.39", "O -1.89 -1.56 5.98", "Ti -9.44 3.93 6.06", "O -1.89 -4.49 6.88", "O -9.44 3.54 8.01", "Ti -1.89 -4.90 8.81", "O -9.44 0.61 8.92", "O -1.89 -3.03 9.55", "Ti -9.44 2.48 9.63", "O -9.45 4.29 10.37", "O -9.36 2.11 11.55", "Ti -9.40 3.93 12.33", "O -1.89 -0.79 12.49", "O -1.87 -4.35 12.72", "Ti -9.47 1.21 13.24", "O -9.45 2.90 13.90", "O -3.78 1.53 1.00 held", "Ti -5.66 -2.00 1.88 held", "O -3.78 -1.50 1.66 held", "O -5.66 -0.04 2.40 held", "Ti -3.78 0.34 2.41 held", "O -5.66 -2.95 3.38 held", "O -3.78 -0.09 4.49", "Ti -3.78 1.65 5.32", "O -3.78 -3.05 5.40", "O -5.66 -1.56 6.00", "Ti -3.78 -1.19 6.07", "O -3.78 0.64 6.89", "O -3.77 -1.56 8.06", "Ti -3.78 0.25 8.82", "O -1.89 0.65 8.93", "O -5.67 -3.01 9.56", "Ti -3.77 -2.64 9.67", "O -3.77 -0.78 10.44", "O -3.81 -2.95 11.61", "Ti -3.79 -1.09 12.34", "O -5.67 -0.69 12.49", "O -3.75 0.68 13.24", "Ti -1.79 1.06 13.16", "O -3.85 -2.26 13.97", "O -7.55 1.53 1.00 held", "Ti -7.55 3.12 1.88 held", "O -7.55 -1.50 1.66 held", "O -9.44 -0.04 2.40 held", "Ti -7.55 0.34 2.41 held", "O -7.55 2.17 3.38 held", "O -7.55 -0.09 4.49", "Ti -7.55 1.65 5.32", "O -5.66 2.07 5.39", "O -7.55 3.56 5.99", "Ti -7.55 -1.19 6.08", "O -7.54 0.63 6.89", "O -7.54 -1.57 8.06", "Ti -7.55 0.23 8.82", "O -5.66 0.63 8.96", "O -7.54 2.11 9.51", "Ti -5.66 2.49 9.69", "O -7.53 -0.80 10.45", "O -5.71 2.13 11.67", "Ti -7.59 -1.10 12.37", "O -9.42 -0.81 12.49", "O -7.58 0.70 13.27", "Ti -5.66 1.11 13.29", "O -5.55 2.93 14.01", "O -5.70 -1.60 15.85", "C -5.43 -0.38 16.08", "O -5.64 0.56 15.24", "C -4.82 0.01 17.41", "C -4.43 -1.20 18.26", "C -3.72 -0.75 19.52", "F -4.49 0.15 20.21", "F -2.54 -0.09 19.18", "C -3.34 -1.93 20.48", "F -4.47 -2.68 20.70", "F -2.42 -2.71 19.83", "C -2.78 -1.50 21.88", "F -1.71 -0.67 21.69", "F -3.77 -0.82 22.53", "C -2.31 -2.67 22.83", "F -3.41 -3.39 23.20", "F -1.45 -3.48 22.15", "C -1.59 -2.16 24.13", "F -0.34 -1.72 23.78", "F -2.29 -1.12 24.66", "C -1.43 -3.26 25.24", "F -2.64 -3.47 25.83", "F -1.02 -4.43 24.66", "C -0.39 -2.87 26.35", "F 0.87 -2.94 25.83", "F -0.63 -1.59 26.75", "C -0.40 -3.77 27.63", "F -1.56 -3.64 28.31", "F 0.62 -3.39 28.43", "F -0.23 -5.07 27.30", "H -5.55 0.65 17.93", "H -3.95 0.65 17.19", "H -3.76 -1.88 17.71", "H -5.32 -1.78 18.55", "O -10.21 0.54 15.04", "C -11.34 0.23 15.54", "O -12.49 0.50 15.03", "C -11.34 -0.56 16.82", "C -10.03 -0.44 17.60", "C -10.07 -1.29 18.85", "F -10.04 -2.64 18.52", "F -11.24 -1.07 19.54", "C -8.89 -1.01 19.82", "F -7.71 -1.11 19.10", "F -9.01 0.27 20.26", "C -8.79 -1.98 21.06", "F -10.04 -2.22 21.53", "F -8.24 -3.15 20.64", "C -7.92 -1.39 22.23", "F -6.77 -0.87 21.70", "F -8.63 -0.39 22.82", "C -7.52 -2.47 23.31", "F -8.62 -3.24 23.58", "F -6.54 -3.25 22.78", "C -7.00 -1.85 24.65", "F -5.97 -1.00 24.35", "F -8.01 -1.13 25.23", "C -6.51 -2.88 25.72", "F -7.57 -3.65 26.11", "F -5.55 -3.69 25.18", "C -5.89 -2.25 27.01", "F -4.77 -1.55 26.72", "F -5.57 -3.24 27.86", "F -6.77 -1.42 27.62", "H -11.53 -1.61 16.52", "H -12.20 -0.24 17.43", "H -9.85 0.60 17.89", "H -9.18 -0.77 16.98", "H -4.92 3.19 14.77", "H -4.47 -2.08 14.73"]}, "run_times": ["rev-vdW-DF2 relaxation of a molecule in VASP, with the learned potential PET-MAD-S choosing the steps, 2 runs (35 atoms): 858 to 1,319 s each on 32 vCPUs (AMD EPYC).", "single points of a molecule in VASP, in rev-vdW-DF2, optB88-vdW, BEEF-vdW (35 atoms): 770 s on 32 vCPUs (Intel Xeon).", "single points of a molecule in VASP, in r²SCAN+rVV10 (35 atoms): 726 s on 32 vCPUs (AMD EPYC).", "search over packings with the learned potential PET-MAD-S and D3, 12 runs (94 to 190 atoms): 812 to 2,975 s each on 32 vCPUs (AMD EPYC, Intel Xeon).", "rev-vdW-DF2 relaxation in VASP, with the learned potential PET-MAD-S choosing the steps, 17 runs (72 to 190 atoms): 538 to 4,965 s each on 32 vCPUs (AMD EPYC, Intel Xeon).", "single points in VASP, in rev-vdW-DF2, optB88-vdW, BEEF-vdW, 5 runs (72 to 190 atoms): 883 to 3,726 s each on 32 vCPUs (AMD EPYC).", "single points in VASP, in r²SCAN+rVV10, 6 runs (48 to 190 atoms): 847 to 5,205 s each on 32 vCPUs (AMD EPYC).", "single points in VASP, in rev-vdW-DF2, with spin, 3 runs (83 to 190 atoms): 534 to 3,252 s each on 32 vCPUs (AMD EPYC).", "search over packings with the learned potential PET-MAD-S and D3, 6 runs (59 to 83 atoms): 293 to 811 s each on 16 vCPUs (AMD EPYC, Intel Xeon).", "rev-vdW-DF2 relaxation in VASP, with the learned potential PET-MAD-S choosing the steps, 2 runs (48 atoms): 1,110 to 5,595 s each on 16 vCPUs (AMD EPYC).", "single points in VASP, in rev-vdW-DF2, optB88-vdW, BEEF-vdW (48 atoms): 981 s on 16 vCPUs (AMD EPYC)."]}